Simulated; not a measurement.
{"material": "Fm-3m ZrO₂(110) on I4/mmm SrO₂(001)", "family": "junctions of semiconductors and insulators", "design": {"substrate": "SrO2", "film": "ZrO2 Fm-3m", "fit": 1}, "method": "One abrupt interface between two stoichiometric slabs in vacuum, at 0 K, with the film strained to the substrate. Each crystal was relaxed beforehand in r²SCAN+rVV10 in VASP. The learned potential PET-MAD ranked its faces and endings, and with D3 chose the arrangement, and but for a ferromagnet set the film's thinning and inner displacements and each slab's far face, which DFT holds as they are. r²SCAN+rVV10 in our DFT code (PAW, 480 eV, dipole correction) relaxed up to 6 Å on each side of the interface, and the same atoms of each slab alone, for up to three pairs of endings. The values are those of the pair with the highest work of separation less what its two cuts cost in the potential. Band edges are those of the unstrained bulk crystals in HSE06, plus any spin–orbit shift from r²SCAN in VASP, lined up by the atoms' potentials in each slab's middle, and followed to the interface along any field there.", "check_against_measurements": {"summary": "The valence offsets were compared with published measurements on 103 pairs, whatever face was measured, and the conduction offsets on 40, many of them derived from measured gaps. They were 0.91 and 0.93 eV off (root mean square). Half of the valence offsets were within 0.38 eV, but 19 missed by over 1 eV, and the worst by 3.9 eV. Sorted afterwards, those with a face that is said to be made neutral by a partly filled plane, or with a warning of a field, did no better than predicting no change, and those with a gap of over 6 eV were about 1.2 eV off. The work and the dipole are unchecked. About a fifth of the library was added after this comparison: most of its magnets, ordered alloys and semimetals, every crystal of over 24 atoms, and those with Pr, Nd or a noble gas.", "properties": {"valence offset": {"bar": "missed, with a mean error in a change of 0.92 eV, against a bar of 0.35 and 1.76 for predicting no change", "least_change_taken_as_resolved": "0.95 eV"}, "conduction offset": {"bar": "missed, with a mean error in a change of 0.70 eV, against a bar of 0.35 and 1.42 for predicting no change", "least_change_taken_as_resolved": "0.95 eV"}}}, "known_limit": "Our DFT code often warns that a k-mesh, which is shifted off Γ, lacks the crystal's symmetry. For 107 bulk crystals with that warning, the HSE06 gaps were within 0.1 eV of VASP's. Its effect on the slabs is untested.", "warnings": ["Nothing tests whether the two crystals would react, or whether this interface could be grown. Other faces, endings or oxygen contents can give very different values."], "substrate": {"formula": "SrO2", "space_group": "I4/mmm", "lattice_lengths_A": [3.532, 3.532, 6.64], "face": "(001)", "cells_in_the_ending": 1, "outer_planes_before_relaxing": "O, Sr at 0.7 Å, O at 1.5 Å", "hse06_gap_eV": 4.7, "spin_orbit_coupling_included": true, "bare_ionisation_energy_eV": 5.97, "bare_electron_affinity_eV": 1.27}, "film": {"formula": "ZrO2", "space_group": "Fm-3m", "lattice_lengths_A": [5.081, 5.081, 5.081], "face": "(110)", "cells_in_the_ending": 1, "outer_planes_before_relaxing": "ZrO₂, ZrO₂ at 1.8 Å", "hse06_gap_eV": 5.0, "spin_orbit_coupling_included": true, "bare_ionisation_energy_eV": 7.16, "bare_electron_affinity_eV": 2.16}, "fit": "2 cells of ZrO₂(110) on 3 of SrO₂(001), with [1-10] along [100], in 37.4 Å² and 120 atoms; the film is strained by +4.3% and −1.7% in the plane and +0.3% along its normal", "values": {"valence_offset_eV": -0.89, "conduction_offset_eV": -0.6, "work_of_separation_J_per_m2": 1.3, "shortest_distance_across_A": 2.21, "interface_dipole_eV": 0.3, "alignment": "staggered (type II), with the lower conduction edge in ZrO₂ and the higher valence edge in SrO₂"}, "standard_errors": {}, "definitions": {"valence_offset_eV": "The film's valence edge less the substrate's.", "conduction_offset_eV": "The film's conduction edge less the substrate's.", "work_of_separation_J_per_m2": "The energy to part the interface into two relaxed slabs, with the film still strained.", "shortest_distance_across_A": "The shortest distance between an atom of the substrate and one of the film.", "interface_dipole_eV": "How far joining raises the film's levels against the substrate's, from where a common vacuum level puts them."}, "search": ["the learned potential PET-MAD, with D3's dispersion, relaxed 32 placings, and has a work of separation of 1.28 J/m² for this one", "SrO₂ ends, before relaxing and in one cell of its face, in O, Sr at 0.7 Å, O at 1.5 Å", "ZrO₂ ends, before relaxing and in one cell of its face, in ZrO₂, ZrO₂ at 1.8 Å"], "other_endings": [], "bonding": "shortest distance across 2.21 Å (Zr–O, the film's atom first); contacts within 1.17 times their covalent radii and 0.7 Å of both atoms' shortest: Zr–O 5.3 per nm² at 2.21–2.30 Å, O–Sr 10.7 per nm² at 2.61–2.70 Å", "structure": {"cell_A": [[3.532, 0.0, 0.0], [0.0, 10.595, 0.0], [0.0, 0.0, 51.84]], "symbols": "O Sr O O Sr O O Sr O O Sr O O Sr O O Sr O O Sr O O Sr O O Sr O O Sr O O Sr O O Sr O O Sr O O Sr O O Sr O O Sr O O Sr O O Sr O Zr O O Zr O O Zr O O Zr O O Zr O O Zr O O Zr O O Zr O O Zr O O Zr O O Zr O O Zr O O Zr O O Zr O O Zr O O Zr O O Zr O O Zr O O Zr O O Zr O O Zr O O Zr O O", "substrate_atoms": 54, "positions_from_the_learned_potential_A": [[3.53, 3.52, 6.79], [1.76, 1.76, 7.59], [3.53, 3.53, 8.3], [1.76, 1.77, 10.14], [3.53, 0.0, 10.9], [1.77, 1.77, 11.64], [0.0, 0.0, 13.46], [1.77, 1.77, 14.21], [0.0, 0.0, 14.96], [1.77, 1.77, 16.78], [0.0, 0.0, 17.53], [1.77, 1.77, 18.28], [0.0, 0.0, 20.1], [1.78, 1.73, 20.87], [0.01, 10.59, 21.61], [2.13, 1.55, 23.7], [0.29, 10.58, 24.68], [1.61, 2.16, 24.94], [3.53, 7.06, 6.79], [1.76, 5.29, 7.59], [3.53, 7.06, 8.3], [1.76, 5.3, 10.14], [3.53, 3.53, 10.9], [1.77, 5.3, 11.64], [0.0, 3.53, 13.46], [1.77, 5.3, 14.21], [0.0, 3.53, 14.96], [1.77, 5.3, 16.78], [0.0, 3.53, 17.53], [1.77, 5.3, 18.28], [0.0, 3.53, 20.1], [1.76, 5.29, 20.79], [0.01, 3.48, 21.58], [1.69, 5.29, 23.26], [3.43, 3.7, 24.11], [1.68, 5.36, 24.75], [3.53, 10.59, 6.79], [1.76, 8.82, 7.59], [3.53, 10.59, 8.3], [1.76, 8.83, 10.14], [3.53, 7.06, 10.9], [1.77, 8.83, 11.64], [0.0, 7.06, 13.46], [1.77, 8.83, 14.21], [0.0, 7.06, 14.96], [1.77, 8.83, 16.78], [0.0, 7.06, 17.53], [1.77, 8.83, 18.28], [0.0, 7.06, 20.1], [1.77, 8.86, 20.88], [3.53, 7.1, 21.58], [1.57, 8.7, 23.6], [3.44, 6.95, 24.04], [2.08, 8.79, 25.0], [1.79, 8.41, 44.75], [0.02, 7.16, 45.05], [0.02, 4.38, 45.05], [0.03, 5.76, 43.42], [1.79, 4.44, 43.21], [1.79, 7.07, 43.21], [1.79, 8.41, 41.32], [0.02, 7.09, 41.4], [0.02, 4.42, 41.4], [0.02, 5.76, 39.61], [1.79, 4.43, 39.61], [1.79, 7.09, 39.61], [1.79, 8.41, 37.81], [0.02, 7.08, 37.81], [0.02, 4.44, 37.81], [0.02, 5.76, 36.01], [1.79, 4.43, 36.01], [1.79, 7.09, 36.01], [1.79, 8.41, 34.21], [0.02, 7.08, 34.21], [0.02, 4.44, 34.21], [0.02, 5.76, 32.41], [1.79, 4.43, 32.41], [1.79, 7.09, 32.41], [1.79, 8.44, 30.76], [0.03, 7.42, 30.65], [0.02, 4.77, 30.5], [0.02, 5.25, 28.35], [1.78, 3.82, 28.71], [1.79, 6.38, 28.54], [1.79, 7.93, 27.12], [0.03, 6.78, 26.72], [0.0, 3.86, 26.8], [1.79, 3.11, 44.75], [0.02, 1.86, 45.05], [0.02, 9.67, 45.05], [0.03, 0.46, 43.42], [1.79, 9.74, 43.21], [1.79, 1.77, 43.21], [1.79, 3.11, 41.32], [0.02, 1.79, 41.4], [0.02, 9.72, 41.4], [0.02, 0.46, 39.61], [1.79, 9.73, 39.61], [1.79, 1.79, 39.61], [1.79, 3.11, 37.81], [0.02, 1.78, 37.81], [0.02, 9.74, 37.81], [0.02, 0.46, 36.01], [1.79, 9.73, 36.01], [1.79, 1.79, 36.01], [1.79, 3.11, 34.21], [0.02, 1.78, 34.21], [0.02, 9.74, 34.21], [0.02, 0.46, 32.41], [1.79, 9.73, 32.41], [1.79, 1.79, 32.41], [1.78, 3.18, 30.71], [0.02, 2.14, 30.64], [0.02, 10.04, 30.58], [0.02, 10.57, 28.54], [1.8, 9.11, 28.79], [1.78, 1.11, 28.7], [1.78, 2.5, 27.13], [0.0, 1.33, 26.88], [0.05, 9.29, 26.95]], "relaxed_positions_A": [[3.53, 3.52, 6.79], [1.76, 1.76, 7.59], [3.53, 3.53, 8.3], [1.76, 1.77, 10.14], [3.53, 0.0, 10.9], [1.77, 1.77, 11.64], [0.0, 0.0, 13.46], [1.77, 1.77, 14.21], [0.0, 0.0, 14.96], [1.77, 1.77, 16.78], [0.0, 0.0, 17.53], [1.77, 1.77, 18.28], [0.0, 0.0, 20.1], [1.77, 1.74, 20.86], [0.0, 10.6, 21.6], [2.12, 1.55, 23.68], [0.26, 10.57, 24.64], [1.61, 2.15, 24.93], [3.53, 7.06, 6.79], [1.76, 5.29, 7.59], [3.53, 7.06, 8.3], [1.76, 5.3, 10.14], [3.53, 3.53, 10.9], [1.77, 5.3, 11.64], [0.0, 3.53, 13.46], [1.77, 5.3, 14.21], [0.0, 3.53, 14.96], [1.77, 5.3, 16.78], [0.0, 3.53, 17.53], [1.77, 5.3, 18.28], [0.0, 3.53, 20.1], [1.76, 5.3, 20.79], [0.01, 3.48, 21.58], [1.7, 5.28, 23.25], [3.43, 3.69, 24.08], [1.69, 5.35, 24.74], [3.53, 10.59, 6.79], [1.76, 8.82, 7.59], [3.53, 10.59, 8.3], [1.76, 8.83, 10.14], [3.53, 7.06, 10.9], [1.77, 8.83, 11.64], [0.0, 7.06, 13.46], [1.77, 8.83, 14.21], [0.0, 7.06, 14.96], [1.77, 8.83, 16.78], [0.0, 7.06, 17.53], [1.77, 8.83, 18.28], [0.0, 7.06, 20.1], [1.78, 8.86, 20.87], [3.53, 7.12, 21.57], [1.56, 8.7, 23.57], [3.45, 6.95, 24.02], [2.06, 8.77, 24.98], [1.79, 8.38, 44.73], [0.02, 7.13, 45.02], [0.02, 4.35, 45.02], [0.02, 5.73, 43.4], [1.79, 4.41, 43.18], [1.79, 7.04, 43.18], [1.79, 8.38, 41.29], [0.02, 7.06, 41.38], [0.02, 4.39, 41.37], [0.02, 5.73, 39.59], [1.79, 4.4, 39.59], [1.79, 7.06, 39.59], [1.79, 8.38, 37.79], [0.02, 7.05, 37.79], [0.02, 4.41, 37.79], [0.02, 5.73, 35.99], [1.79, 4.4, 35.99], [1.79, 7.06, 35.99], [1.79, 8.38, 34.18], [0.02, 7.05, 34.18], [0.02, 4.41, 34.18], [0.02, 5.73, 32.38], [1.79, 4.4, 32.38], [1.79, 7.06, 32.38], [1.79, 8.42, 30.72], [0.02, 7.41, 30.62], [0.02, 4.76, 30.47], [0.02, 5.26, 28.32], [1.78, 3.84, 28.67], [1.79, 6.41, 28.54], [1.79, 7.92, 27.1], [0.03, 6.77, 26.7], [0.0, 3.86, 26.78], [1.79, 3.08, 44.73], [0.02, 1.83, 45.02], [0.02, 9.64, 45.02], [0.02, 0.43, 43.4], [1.79, 9.71, 43.18], [1.79, 1.74, 43.18], [1.79, 3.08, 41.29], [0.02, 1.76, 41.38], [0.02, 9.69, 41.37], [0.02, 0.43, 39.59], [1.79, 9.7, 39.59], [1.79, 1.76, 39.59], [1.79, 3.08, 37.79], [0.02, 1.75, 37.79], [0.02, 9.71, 37.79], [0.02, 0.43, 35.99], [1.79, 9.7, 35.99], [1.79, 1.76, 35.99], [1.79, 3.08, 34.18], [0.02, 1.75, 34.18], [0.02, 9.71, 34.18], [0.02, 0.43, 32.38], [1.79, 9.7, 32.38], [1.79, 1.76, 32.38], [1.78, 3.16, 30.67], [0.02, 2.12, 30.61], [0.02, 10.02, 30.55], [0.01, 10.58, 28.52], [1.8, 9.13, 28.76], [1.78, 1.14, 28.69], [1.78, 2.5, 27.11], [-0.0, 1.32, 26.87], [0.05, 9.29, 26.93]], "largest_force_eV_per_A": 0.034}, "run_times": ["structure search with the learned potential PET-MAD and D3 (120 atoms): 318 s on 16 vCPUs (AMD EPYC).", "r²SCAN+rVV10 potentials and edges of a bulk crystal in our DFT code, 2 runs (3 atoms): 3 to 7 s each on 16 vCPUs (AMD EPYC, Intel Xeon).", "HSE06 band edges of a bulk crystal in our DFT code, 2 runs (3 atoms): 7 to 8 s each on 16 vCPUs (Intel Xeon).", "r²SCAN+rVV10 relaxation of a slab in our DFT code, 3 runs (54 to 120 atoms): 64 to 298 s each on 16 vCPUs (AMD EPYC, Intel Xeon).", "r²SCAN+rVV10 single point of a slab in our DFT code, 3 runs (54 to 120 atoms): 20 to 149 s each on 16 vCPUs (AMD EPYC, Intel Xeon)."]}